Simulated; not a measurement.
{"material": "amorphous Si₄₁Y₃₇Sc₁₅Al₇ oxide", "family": "silicate, aluminate and oxynitride glasses", "design": {"Al": 7, "Mg": 0, "Sr": 0, "La": 0, "Y": 37, "Sc": 15, "Ta": 0, "Ti": 0, "nitrogen": 0}, "nominal_atomic_percent": {"Si": 15.16, "Y": 13.68, "Sc": 5.54, "Al": 2.59, "O": 63.03}, "method": "One small cell of this glass, which a learned potential quenched from the melt. r²SCAN in the DFT code relaxed the atoms without spin, in a cell whose volume the potential had set, and HSE06 was run on the result. A gap lies between a cell's highest filled and lowest empty levels at Γ, so tail and defect states count. The formation energy is from the elements' crystals and O₂ and N₂ molecules, with no correction. The quench is many orders of magnitude faster than any real melt's, and the glass has no hydrogen or pores, so a deposited film may be denser or lighter. This composition may crystallise or unmix when it is really melted.", "check_against_measurements": "None of these values has been checked against measurements.", "atoms_in_the_cell": {"Al": 2, "O": 51, "Sc": 5, "Si": 12, "Y": 11}, "shows_crystalline_order": false, "formation_energy_ev_per_atom": -3.402, "r2scan_gap_ev": 4.599, "hse06_gap_ev": 5.896, "relaxation": {"converged": true, "steps": 6, "energy_change_ev": -0.104, "largest_force_left_ev_per_angstrom": 0.031}, "structure_from_the_learned_potential": {"cubic_cell_side_angstrom": 10.216, "positions_angstrom": {"Al": [[8.27, 5.241, 7.826], [2.267, 1.578, 1.429]], "O": [[0.24, 3.83, 1.058], [6.883, 8.413, 6.962], [2.244, 2.144, 9.975], [2.455, 2.986, 4.934], [7.342, 3.856, 1.965], [4.549, 7.381, 8.334], [1.604, 5.443, 9.541], [6.068, 2.598, 9.425], [2.623, 5.366, 2.035], [5.427, 6.449, 5.964], [1.288, 7.972, 8.324], [9.563, 4.677, 8.965], [4.838, 4.572, 3.196], [6.653, 8.14, 4.248], [7.578, 1.352, 6.208], [0.798, 1.507, 2.421], [2.797, 1.227, 6.956], [8.609, 2.04, 9.904], [10.168, 8.129, 2.878], [5.245, 2.633, 6.457], [2.852, 6.784, 6.475], [8.554, 0.267, 3.164], [4.35, 4.123, 0.436], [9.604, 8.799, 5.394], [6.894, 1.073, 1.235], [9.845, 6.408, 0.935], [7.665, 5.752, 3.811], [3.223, 0.186, 1.643], [9.208, 3.512, 3.67], [9.288, 6.064, 6.62], [7.105, 5.815, 9.008], [4.916, 0.326, 3.745], [0.172, 8.965, 0.465], [4.207, 7.84, 3.437], [7.621, 3.882, 7.017], [5.646, 6.229, 1.077], [2.344, 9.354, 4.293], [6.76, 3.268, 4.548], [0.498, 1.27, 5.514], [0.192, 0.156, 8.394], [8.886, 8.255, 8.697], [7.912, 8.232, 1.37], [3.984, 4.887, 7.927], [4.578, 8.963, 5.75], [0.822, 5.926, 4.265], [2.952, 7.963, 0.898], [5.415, 8.998, 0.939], [3.745, 9.865, 9.283], [7.069, 0.078, 8.927], [3.152, 2.827, 2.395], [1.201, 3.312, 7.202]], "Sc": [[5.788, 6.509, 3.029], [9.309, 6.934, 4.751], [6.443, 4.531, 0.22], [6.797, 9.696, 2.49], [0.16, 10.131, 4.031]], "Si": [[6.868, 2.766, 6.186], [1.701, 2.141, 6.126], [4.259, 6.276, 7.122], [7.089, 1.383, 9.851], [0.203, 5.133, 0.096], [5.975, 8.011, 5.729], [9.492, 7.958, 1.397], [3.82, 4.256, 1.969], [3.845, 9.339, 0.611], [7.732, 4.16, 3.536], [0.124, 8.854, 9.042], [3.974, 9.288, 4.2]], "Y": [[2.07, 7.346, 2.994], [4.025, 2.657, 8.491], [8.9, 2.03, 1.927], [2.953, 9.163, 7.445], [8.53, 9.885, 7.002], [1.126, 5.695, 7.284], [1.1, 3.915, 3.332], [0.348, 2.343, 9.015], [4.543, 2.48, 4.343], [3.593, 6.215, 10.045], [6.725, 8.084, 9.403]]}}, "structure_relaxed_by_dft": {"cubic_cell_side_angstrom": 10.216, "positions_angstrom": {"Al": [[8.25, 5.319, 7.834], [2.246, 1.571, 1.409]], "O": [[0.219, 3.854, 1.059], [6.88, 8.368, 6.961], [2.22, 2.135, 9.947], [2.486, 2.983, 4.934], [7.354, 3.848, 1.977], [4.539, 7.369, 8.33], [1.606, 5.446, 9.56], [6.059, 2.588, 9.437], [2.645, 5.361, 2.041], [5.399, 6.435, 5.954], [1.29, 7.993, 8.347], [9.568, 4.722, 8.944], [4.845, 4.531, 3.193], [6.657, 8.113, 4.255], [7.723, 1.47, 6.326], [0.789, 1.49, 2.413], [2.805, 1.247, 6.979], [8.597, 2.038, 9.89], [10.162, 8.157, 2.871], [5.271, 2.572, 6.45], [2.832, 6.769, 6.493], [8.527, 0.286, 3.208], [4.362, 4.116, 0.444], [9.618, 8.788, 5.393], [6.906, 1.063, 1.237], [9.857, 6.442, 0.92], [7.661, 5.729, 3.83], [3.218, 0.187, 1.609], [9.221, 3.501, 3.684], [9.293, 6.098, 6.613], [7.105, 5.837, 9.066], [4.936, 0.289, 3.73], [0.178, 9.001, 0.458], [4.214, 7.806, 3.416], [7.51, 4.017, 7.013], [5.653, 6.212, 1.114], [2.365, 9.338, 4.251], [6.78, 3.233, 4.551], [0.543, 1.251, 5.503], [0.152, 0.157, 8.376], [8.885, 8.232, 8.707], [7.92, 8.267, 1.356], [3.984, 4.867, 7.921], [4.577, 8.948, 5.74], [0.801, 5.935, 4.238], [2.962, 7.965, 0.859], [5.412, 9.003, 0.934], [3.748, 9.889, 9.27], [7.038, 0.075, 8.924], [3.134, 2.82, 2.384], [1.195, 3.32, 7.173]], "Sc": [[5.793, 6.476, 3.061], [9.295, 6.936, 4.742], [6.46, 4.53, 0.25], [6.799, 9.71, 2.49], [0.144, 10.124, 4.039]], "Si": [[6.886, 2.805, 6.215], [1.724, 2.144, 6.121], [4.241, 6.262, 7.122], [7.084, 1.375, 9.848], [0.191, 5.148, 0.093], [5.967, 7.99, 5.731], [9.505, 7.99, 1.387], [3.819, 4.232, 1.969], [3.85, 9.343, 0.592], [7.748, 4.141, 3.546], [0.108, 8.869, 9.04], [3.988, 9.254, 4.183]], "Y": [[2.062, 7.356, 2.951], [4.031, 2.612, 8.486], [8.897, 2.024, 1.917], [2.949, 9.153, 7.455], [8.502, 9.867, 7.007], [1.106, 5.702, 7.324], [1.097, 3.909, 3.327], [0.327, 2.334, 8.967], [4.568, 2.458, 4.338], [3.599, 6.201, 10.041], [6.725, 8.093, 9.441]]}}, "run_times": ["a learned potential's quench at 7 K/ps in LAMMPS, 4 melts to a run, 4 runs (398 to 403 atoms): 3,812 to 3,840 s each on 4 vCPUs (AMD EPYC).", "a learned potential's quench of 6 small cells in LAMMPS (81 atoms): 192 s on 4 vCPUs (AMD EPYC).", "r²SCAN relaxation, 6 runs (79 to 81 atoms): 36 to 88 s each on 16 vCPUs (Intel Xeon).", "r²SCAN single point, 6 runs (79 to 81 atoms): 6 to 10 s each on 16 vCPUs (Intel Xeon).", "HSE06 single point, 6 runs (79 to 81 atoms): 19 to 45 s each on 16 vCPUs (Intel Xeon)."]}